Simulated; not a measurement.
{"series": "The midpoint of the slip by 1/3[1 -1 0 0] on (0 0 0 1) in hcp Ru with a guest on a twelfth of the sites of Ru", "what_changes": "the guest", "about": "These values are gathered from the members' own records, and the series may have further members that aren't given here. A pair of members is compared in the methods that have both. The methods disagree on it if two put it in opposite orders, each by more than any stated margin, and it's otherwise too close to tell if one is within that margin. Signs are counted likewise. A percentage is null where the mean size is within the margin. Agreement between methods doesn't show that they're right.", "quantities": [{"quantity": "the fault's energy, in mJ/m²", "methods_and_checks": ["r²SCAN relaxed a member in the DFT code, with plane waves and PAW, and any other functional is a single point on that structure, scaled to its own volume but for HSE06 and TASK. The energy of slip hasn't been checked against measurements."], "members": [{"member": "none", "r2SCAN": 975.0, "PBEsol": 999.0, "RPBE": 872.0}, {"member": "Al", "note": "Its 3 quasirandom cells span 18.9 mJ/m². r²SCAN gave atoms moments of up to 0.36 μB, though the host isn't a magnet. It tends to overstate metals' magnetism.", "r2SCAN": 802.0, "PBEsol": 824.0, "RPBE": 721.0}, {"member": "Ti", "note": "Its 3 quasirandom cells span 9.8 mJ/m².", "r2SCAN": 828.0, "PBEsol": 855.0, "RPBE": 745.0}, {"member": "Mo", "note": "Its 3 quasirandom cells span 6.2 mJ/m².", "r2SCAN": 921.0, "PBEsol": 950.0, "RPBE": 830.0}, {"member": "Ta", "note": "Its 3 quasirandom cells span 4.8 mJ/m².", "r2SCAN": 838.0, "PBEsol": 864.0, "RPBE": 753.0}, {"member": "W", "note": "Its 3 quasirandom cells span 6.7 mJ/m².", "r2SCAN": 921.0, "PBEsol": 949.0, "RPBE": 829.0}, {"member": "Pt", "note": "Its 3 quasirandom cells span 1.8 mJ/m².", "r2SCAN": 886.0, "PBEsol": 919.0, "RPBE": 793.0}], "agreement": {"margin": 3.0, "all methods": {"on_each_member's_sign": {"agree": 7, "disagree": 0}, "on_each_pair's_order": {"agree": 20, "disagree": 0, "too_close_to_tell": 1}}, "PBEsol against r2SCAN": {"on_each_member's_sign": {"agree": 7, "disagree": 0}, "on_each_pair's_order": {"agree": 20, "disagree": 0, "too_close_to_tell": 1}, "mean_difference": 27.0, "mean_absolute_difference_as_percent_of_the_mean_size": 3.1, "mean_absolute_difference_in_changes_between_members_as_percent_of_their_mean_size": 5.7}, "RPBE against r2SCAN": {"on_each_member's_sign": {"agree": 7, "disagree": 0}, "on_each_pair's_order": {"agree": 20, "disagree": 0, "too_close_to_tell": 1}, "mean_difference": -89.7, "mean_absolute_difference_as_percent_of_the_mean_size": 10.2, "mean_absolute_difference_in_changes_between_members_as_percent_of_their_mean_size": 11.8}}}]}